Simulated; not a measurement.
{"formula": "LaHfRh2", "space_group": "Cmcm", "property": "orbital make-up of the electronic states", "method": {"name": "r²SCAN, with Löwdin's projections of the states", "program": "our DFT code", "known_error": "In our tests on 61 crystals, our DFT code and VASP agreed within 0.05 eV on a centre and 1 point on a share nine times in ten, but another choice of orbitals often changes a share by 10 to 60% of itself, and typically moves a centre by 0.1 eV, or by 0.3 for an early metal's d and 0.7 for a metal's p."}, "notes": ["Our DFT code projects the states on free atoms' orbitals, made orthogonal by Löwdin's method, and our own script averages over energy, so counts and shares are approximate.", "A shell's centre is the mean energy of the middle 80% of its filled states, over all its element's atoms, and its marks are the means around their 10% and 90% points. Its count includes its share of the bonds, so a formally empty shell has one too.", "Energies are from the Fermi level, and states are counted down to −12 eV, or −17 for La 5d and Hf 5d. A shell may have gaps between its marks, so its centre is a mean and needn't be a level. Weight in a distant band can pull a mark far out, and the centre too.", "Densities of states are of both spins, and are converged to about 5%, except beside narrow peaks and in dips. Those at the Fermi level are averaged over about 0.1 eV, so beside a steep edge they take in its tail.", "The rest of the states lies in shells that aren't named, such as most elements' outer s, or in no orbital, as between the atoms. Most metals' empty p shells aren't projected on, so their neighbours' counts and shares take in part of that weight.", "The d shell of La is wide enough to take in part of the neighbours' states, so its weight in the filled states and at the Fermi level can be too high.", "The f shell of La is empty in the free atom, so its count is mixed in from other states, and its weight in the filled states and at the Fermi level depends much on the projection.", "These states are calculated without spin–orbit coupling, which would split Hf 5d."], "values": {"filled_shells": {"La 5d": {"electrons_per_atom": 2.2, "centre_eV": -2.11, "lower_mark_eV": -4.0, "upper_mark_eV": -0.4}, "La 4f": {"electrons_per_atom": 0.2, "centre_eV": -1.95, "lower_mark_eV": -3.4, "upper_mark_eV": -0.3}, "Hf 5d": {"electrons_per_atom": 2.7, "centre_eV": -3.03, "lower_mark_eV": -4.5, "upper_mark_eV": -0.7}, "Rh 4d": {"electrons_per_atom": 8.3, "centre_eV": -2.71, "lower_mark_eV": -4.0, "upper_mark_eV": -1.4}}, "states_at_the_fermi_level_per_eV_per_atom": 0.58, "mean_states_per_eV_per_atom_in_ranges_from_the_fermi_level": {"−1.5 to 0 eV": 0.64, "−0.3 to 0 eV": 0.6, "0 to 0.3 eV": 0.51, "0 to 1.5 eV": 0.77}, "shares_at_the_fermi_level_percent": {"Rh 4d": 27, "La 5d": 24, "Hf 5d": 23, "La 4f": 3, "the rest": 23}, "states_at_the_fermi_level_per_eV_per_atom_of_its_element": {"La 5d": 0.57, "La 4f": 0.069, "Hf 5d": 0.54, "Rh 4d": 0.31}}, "structure": {"cell": {"a": 3.506, "b": 20.833, "c": 4.508}, "sites": [["La", "4c", 0, 0.1841, 0.25], ["Hf", "4c", 0, 0.9457, 0.25], ["Rh", "4c", 0, 0.3476, 0.25], ["Rh", "4c", 0, 0.5486, 0.25]], "relaxed_in": "r²SCAN", "starting_structure": "a guess, made by putting other elements into another crystal's structure, and relaxing or resizing it with learned potentials"}, "ground_state": {"method": "r²SCAN", "program": "our DFT code", "energy_above_hull_meV_per_atom": 50, "magnetic_order": "none"}, "notes_on_the_results": {"notes": ["Within 1.5 eV of the Fermi level the density of states, per eV and atom and averaged over about 0.1 eV, is highest (1.20) at the upper end of that range. Within 1.5 eV of the Fermi level it is lowest (0.46) at −1.10 eV."]}, "run_times": {"this_property": ["Our DFT code, r²SCAN single point with density of states (8 atoms, 800 k-points, 5,415-point k-mesh for the density of states): 99 s on 16 vCPUs (Intel Xeon)."]}}